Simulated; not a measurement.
{"material": "Fm-3m Pt(111) on P6₃mc MgTe(11-20)", "family": "metals on semiconductors and insulators", "design": {"substrate": "MgTe", "film": "Pt", "fit": 1}, "method": "One abrupt interface between two stoichiometric slabs in vacuum, at 0 K, with the film strained to the substrate. Indices are on the axes of each space group's standard setting. Each crystal was relaxed beforehand in r²SCAN+rVV10 in VASP. The learned potential PET-MAD ranked its faces and endings, and with D3 chose the arrangement, and but for magnetic metals and some other magnets set the film's thinning and inner displacements and each slab's far face, which DFT holds as they are. r²SCAN+rVV10 in our DFT code (PAW, 480 eV, dipole correction) relaxed up to 6 Å on each side of the interface, and the same atoms of each slab alone, for up to three pairs of endings. The values are those of the pair with the highest work of separation less the cost of its two cuts, which is the potential's less what the bare slabs gain in DFT. Band edges are those of the unstrained bulk crystals in HSE06, plus any spin–orbit shift from r²SCAN in VASP, lined up by the atoms' potentials in each slab's middle, and followed to the interface along any field there.", "check_against_measurements": {"summary": "The barriers were compared with published measurements on 249 pairs, whatever face was measured and with a pair's two barriers related by its measured gap, and were 0.45 eV off for electrons and 0.53 for holes (root mean square), with the largest misses on wide gaps. Their differences between two substrates under one metal beat predicting none, though for electrons only narrowly without the gaps of over 5 eV, but those between two metals on one substrate didn't: they were 0.44 eV off against 0.38, though 70% of those measured at 0.2 eV or more had the right sign. The works were compared with those of 62 pairs, mostly from liquid drops on ceramics or glass and then raised by 28% (the median by which the solid metals' calculated surface energies exceed their liquids' measured surface tensions), and were 0.76 J/m² too high on average, most of all on nitrides, SiC and diamond, and their differences were worse than predicting none (1.04 against 0.54 J/m²). The dipole is unchecked. Where two metals' barriers were calculated to differ by 0.65 eV or more, the measured difference was typically a third of that, so a ranking of metals is the calculation's, and may not hold in real contacts. The 25 electron barriers that were calculated at 0.6 eV or less, with 1.5 eV or more for holes, were 0.5 eV too low on average. About a fifth of the library was added after this comparison: most of its magnets, ordered alloys and semimetals, every crystal of over 24 atoms, and those with Pr, Nd or a noble gas. Eleven electron barriers with those metals, seven of them Cr's, were then 0.77 eV off, or 0.43 without Cr on BN, which was 2.2 eV too low. Three more were stopped unfinished.", "properties": {"electron barrier": {"bar": "missed, with an error in a change of substrate of 0.63 eV, against a bar of 0.40 and 1.31 for predicting no change", "least_change_taken_as_resolved": "0.65 eV"}, "hole barrier": {"bar": "missed, with an error in a change of substrate of 0.80 eV, against a bar of 0.40 and 1.71 for predicting no change", "least_change_taken_as_resolved": "0.8 eV"}}, "failed": {"a barrier's change between two metals on one substrate": "an error of 0.44 eV, against a bar of 0.40 and 0.38 for predicting no change", "work of separation": "an error in a change of 1.04 J/m², against a bar of 0.45 and 0.54 for predicting no change"}}, "known_limit": "Against measurements of liquid metals on crystals with a gap, this method's works of separation did worse than predicting no change. They are those of ideal, clean faces, and can be many times the measured ones, above all on diamond, SiC and nitrides.", "warnings": ["Nothing tests how far the two crystals would react in time, or whether this interface could be grown. Other faces, endings or oxygen contents can give very different values."], "substrate": {"formula": "MgTe", "space_group": "P6_3mc", "lattice_lengths_A": [4.554, 4.554, 7.436], "face": "(11-20)", "cells_in_the_ending": 1, "outer_planes_before_relaxing": "Mg₂Te₂, Mg₂Te₂ at 2.3 Å", "on_the_relaxed_bare_face": "each element's outermost atom lies at a depth of 0.0 Å for Te and 0.7 Å for Mg", "hse06_gap_eV": 3.11, "r2scan_rvv10_gap_without_spin_orbit_coupling_eV": 3.15, "spin_orbit_coupling_included": true, "bare_ionisation_energy_eV": 6.21, "bare_electron_affinity_eV": 3.1}, "film": {"formula": "Pt", "space_group": "Fm-3m", "lattice_lengths_A": [3.935, 3.935, 3.935], "face": "(111)", "cells_in_the_ending": 1, "outer_planes_before_relaxing": "Pt, Pt at 2.3 Å", "note": "The lattice lengths are the unstrained crystal's, and the bare levels the strained film's.", "bare_work_function_eV": 5.81}, "fit": "17 cells of Pt(111) on 2 of MgTe(11-20), with [2-31] along [0001], in 117.3 Å² and 166 atoms; the film is strained by +3.2% and −0.3% in the plane and −1.8% along its normal", "values": {"electron_barrier_eV": 1.35, "hole_barrier_eV": 1.77, "work_of_separation_J_per_m2": 1.66, "shortest_distance_across_A": 2.54, "interface_dipole_eV": 1.37}, "standard_errors": {}, "definitions": {"electron_barrier_eV": "The substrate's conduction edge less the Fermi level.", "hole_barrier_eV": "The Fermi level less the substrate's valence edge.", "work_of_separation_J_per_m2": "The energy to part the interface into two relaxed slabs, with the film still strained.", "shortest_distance_across_A": "The shortest distance between an atom of the substrate and one of the film.", "interface_dipole_eV": "How far joining raises the film's levels against the substrate's, from where a common vacuum level puts them."}, "search": ["the learned potential PET-MAD, with D3's dispersion, relaxed 32 placings, and has a work of separation of 1.63 J/m² for this one", "MgTe ends, before relaxing and in one cell of its face, in Mg₂Te₂, Mg₂Te₂ at 2.3 Å"], "other_endings": [], "bonding": "shortest distance across 2.54 Å (Pt–Mg, the film's atom first); contacts within 1.17 times their covalent radii and 0.7 Å of both atoms' shortest: Pt–Mg 10.2 per nm² at 2.54–2.72 Å, Pt–Te 10.2 per nm² at 2.58–3.16 Å", "structure": {"cell_A": [[7.436, 0.0, 0.0], [0.0, 15.777, 0.0], [0.0, 0.0, 43.2]], "symbols": "Mg Mg Te Te Mg Mg Te Te Mg Mg Te Te Mg Mg Te Te Mg Mg Te Te Mg Mg Te Te Mg Mg Te Te Mg Mg Te Te Mg Mg Te Te Mg Mg Te Te Mg Mg Te Te Mg Mg Te Te Mg Mg Te Te Mg Mg Te Te Mg Mg Te Te Mg Mg Te Te Pt Pt Pt Pt Pt Pt Pt Pt Pt Pt Pt Pt Pt Pt Pt Pt Pt Pt Pt Pt Pt Pt Pt Pt Pt Pt Pt Pt Pt Pt Pt Pt Pt Pt Pt Pt Pt Pt Pt Pt Pt Pt Pt Pt Pt Pt Pt Pt Pt Pt Pt Pt Pt Pt Pt Pt Pt Pt Pt Pt Pt Pt Pt Pt Pt Pt Pt Pt Pt Pt Pt Pt Pt Pt Pt Pt Pt Pt Pt Pt Pt Pt Pt Pt Pt Pt Pt Pt Pt Pt Pt Pt Pt Pt Pt Pt Pt Pt Pt Pt Pt Pt", "substrate_atoms": 64, "positions_from_the_learned_potential_A": [[7.11, 0.87, 7.62], [3.4, 7.03, 7.62], [4.57, 1.47, 6.9], [0.86, 6.43, 6.9], [0.06, 5.28, 9.28], [3.77, 2.61, 9.29], [4.67, 5.27, 9.35], [0.95, 2.62, 9.36], [0.02, 1.31, 11.63], [3.74, 6.57, 11.63], [4.66, 1.31, 11.63], [0.95, 6.57, 11.63], [0.02, 5.26, 13.91], [3.74, 2.63, 13.91], [4.66, 5.26, 13.91], [0.95, 2.63, 13.91], [0.02, 1.31, 16.19], [3.74, 6.57, 16.19], [4.66, 1.31, 16.19], [0.95, 6.57, 16.19], [0.04, 5.29, 18.47], [3.77, 2.71, 18.41], [4.7, 5.32, 18.53], [1.0, 2.7, 18.41], [0.13, 1.33, 20.64], [3.88, 6.56, 20.89], [4.8, 1.25, 20.54], [1.09, 6.71, 20.63], [1.07, 5.58, 23.1], [4.28, 2.04, 23.08], [5.31, 5.13, 23.01], [1.29, 2.64, 22.84], [7.11, 8.76, 7.62], [3.4, 14.91, 7.62], [4.57, 9.36, 6.9], [0.86, 14.32, 6.9], [0.06, 13.17, 9.28], [3.77, 10.5, 9.29], [4.67, 13.16, 9.35], [0.95, 10.51, 9.36], [0.02, 9.2, 11.63], [3.74, 14.46, 11.63], [4.66, 9.2, 11.63], [0.95, 14.46, 11.63], [0.02, 13.15, 13.91], [3.74, 10.52, 13.91], [4.66, 13.15, 13.91], [0.95, 10.52, 13.91], [0.02, 9.2, 16.19], [3.74, 14.46, 16.19], [4.66, 9.2, 16.19], [0.95, 14.46, 16.19], [7.4, 13.06, 18.37], [3.64, 10.44, 18.45], [4.63, 13.05, 18.43], [0.87, 10.46, 18.53], [7.33, 9.22, 20.86], [3.72, 14.49, 20.59], [4.55, 9.24, 20.79], [0.96, 14.49, 20.54], [0.24, 14.16, 23.15], [3.2, 10.05, 23.08], [4.19, 13.42, 23.22], [0.27, 11.05, 22.97], [4.97, 7.97, 36.3], [5.99, 6.72, 34.05], [3.96, 9.17, 31.85], [4.99, 7.93, 29.66], [6.0, 6.67, 27.46], [4.38, 6.36, 25.14], [7.16, 9.83, 36.3], [0.74, 8.57, 34.05], [6.14, 11.03, 31.85], [7.19, 9.78, 29.65], [0.82, 8.53, 27.41], [6.63, 8.14, 25.2], [2.34, 8.9, 36.3], [3.37, 7.64, 34.05], [1.33, 10.1, 31.85], [2.37, 8.86, 29.63], [3.4, 7.52, 27.43], [1.81, 7.24, 25.08], [6.72, 12.61, 36.3], [0.31, 11.36, 34.05], [5.71, 13.81, 31.85], [6.74, 12.57, 29.63], [0.36, 11.29, 27.42], [6.17, 10.85, 25.14], [1.91, 11.68, 36.3], [2.93, 10.43, 34.05], [0.89, 12.89, 31.85], [1.94, 11.63, 29.63], [2.97, 10.39, 27.37], [1.38, 9.91, 25.08], [4.53, 10.75, 36.3], [5.56, 9.5, 34.05], [3.52, 11.96, 31.85], [4.56, 10.71, 29.64], [5.61, 9.46, 27.44], [4.04, 8.98, 25.21], [6.28, 15.39, 36.3], [7.31, 14.14, 34.05], [5.27, 0.82, 31.85], [6.3, 15.33, 29.64], [7.34, 14.08, 27.38], [5.9, 13.81, 25.1], [1.47, 14.47, 36.3], [2.49, 13.21, 34.05], [0.46, 15.67, 31.85], [1.49, 14.42, 29.63], [2.56, 13.16, 27.39], [1.05, 12.78, 25.19], [4.09, 13.54, 36.3], [5.12, 12.28, 34.05], [3.08, 14.74, 31.85], [4.11, 13.48, 29.62], [5.18, 12.21, 27.37], [3.57, 11.72, 25.08], [5.84, 2.4, 36.3], [6.87, 1.15, 34.05], [4.83, 3.6, 31.85], [5.84, 2.33, 29.64], [6.87, 1.1, 27.43], [5.29, 0.75, 25.13], [1.03, 1.47, 36.3], [2.06, 0.22, 34.05], [0.02, 2.68, 31.85], [1.04, 1.4, 29.64], [2.12, 0.14, 27.37], [0.48, 15.71, 25.17], [3.66, 0.55, 36.3], [4.68, 15.07, 34.05], [2.64, 1.75, 31.85], [3.67, 0.48, 29.62], [4.72, 14.99, 27.4], [3.03, 14.79, 25.06], [5.41, 5.19, 36.3], [6.43, 3.93, 34.05], [4.39, 6.39, 31.85], [5.42, 5.13, 29.64], [6.45, 3.84, 27.42], [4.8, 3.53, 25.12], [0.59, 4.26, 36.3], [1.62, 3.0, 34.05], [7.02, 5.46, 31.85], [0.6, 4.19, 29.66], [1.62, 2.93, 27.45], [7.4, 2.63, 25.13], [3.22, 3.33, 36.3], [4.24, 2.08, 34.05], [2.21, 4.53, 31.85], [3.23, 3.25, 29.65], [4.23, 2.03, 27.34], [2.6, 1.73, 25.06], [0.16, 7.04, 36.3], [1.18, 5.79, 34.05], [6.58, 8.24, 31.85], [0.18, 7.0, 29.65], [1.16, 5.74, 27.43], [7.04, 5.44, 25.2], [2.78, 6.11, 36.3], [3.81, 4.86, 34.05], [1.77, 7.32, 31.85], [2.78, 6.06, 29.65], [3.82, 4.78, 27.46], [2.23, 4.52, 25.25]], "relaxed_positions_A": [[7.11, 0.87, 7.62], [3.4, 7.03, 7.62], [4.57, 1.47, 6.9], [0.86, 6.43, 6.9], [0.06, 5.28, 9.28], [3.77, 2.61, 9.29], [4.67, 5.27, 9.35], [0.95, 2.62, 9.36], [0.02, 1.31, 11.63], [3.74, 6.57, 11.63], [4.66, 1.31, 11.63], [0.95, 6.57, 11.63], [0.02, 5.26, 13.91], [3.74, 2.63, 13.91], [4.66, 5.26, 13.91], [0.95, 2.63, 13.91], [0.02, 1.31, 16.19], [3.74, 6.57, 16.19], [4.66, 1.31, 16.19], [0.95, 6.57, 16.19], [0.05, 5.28, 18.48], [3.78, 2.72, 18.42], [4.71, 5.33, 18.53], [1.0, 2.69, 18.41], [0.16, 1.33, 20.68], [3.89, 6.57, 20.92], [4.82, 1.24, 20.53], [1.1, 6.71, 20.62], [1.1, 5.61, 23.11], [4.29, 1.98, 23.1], [5.33, 5.12, 23.06], [1.33, 2.67, 22.85], [7.11, 8.76, 7.62], [3.4, 14.91, 7.62], [4.57, 9.36, 6.9], [0.86, 14.32, 6.9], [0.06, 13.17, 9.28], [3.77, 10.5, 9.29], [4.67, 13.16, 9.35], [0.95, 10.51, 9.36], [0.02, 9.2, 11.63], [3.74, 14.46, 11.63], [4.66, 9.2, 11.63], [0.95, 14.46, 11.63], [0.02, 13.15, 13.91], [3.74, 10.52, 13.91], [4.66, 13.15, 13.91], [0.95, 10.52, 13.91], [0.02, 9.2, 16.19], [3.74, 14.46, 16.19], [4.66, 9.2, 16.19], [0.95, 14.46, 16.19], [7.39, 13.07, 18.38], [3.64, 10.43, 18.46], [4.62, 13.05, 18.44], [0.85, 10.46, 18.53], [7.32, 9.2, 20.88], [3.72, 14.49, 20.61], [4.54, 9.26, 20.8], [0.97, 14.49, 20.53], [0.24, 14.11, 23.14], [3.14, 10.06, 23.09], [4.19, 13.41, 23.25], [0.28, 11.05, 22.95], [4.96, 7.96, 36.29], [5.98, 6.71, 34.04], [3.95, 9.16, 31.84], [4.97, 7.93, 29.66], [5.99, 6.68, 27.47], [4.36, 6.37, 25.15], [7.14, 9.82, 36.29], [0.73, 8.56, 34.04], [6.13, 11.02, 31.84], [7.18, 9.78, 29.65], [0.8, 8.54, 27.43], [6.62, 8.15, 25.22], [2.33, 8.89, 36.29], [3.36, 7.63, 34.04], [1.32, 10.09, 31.84], [2.37, 8.86, 29.62], [3.38, 7.53, 27.44], [1.8, 7.26, 25.09], [6.71, 12.6, 36.29], [0.3, 11.35, 34.04], [5.7, 13.8, 31.84], [6.74, 12.57, 29.64], [0.35, 11.3, 27.44], [6.16, 10.9, 25.15], [1.9, 11.67, 36.29], [2.92, 10.42, 34.04], [0.88, 12.88, 31.84], [1.93, 11.64, 29.64], [2.96, 10.4, 27.4], [1.33, 9.93, 25.1], [4.52, 10.75, 36.29], [5.55, 9.49, 34.04], [3.51, 11.95, 31.84], [4.55, 10.72, 29.64], [5.59, 9.46, 27.46], [4.02, 9.0, 25.23], [6.27, 15.39, 36.29], [7.3, 14.13, 34.04], [5.26, 0.81, 31.84], [6.3, 15.33, 29.63], [7.34, 14.09, 27.4], [5.92, 13.8, 25.12], [1.46, 14.46, 36.29], [2.48, 13.2, 34.04], [0.45, 15.66, 31.84], [1.49, 14.42, 29.63], [2.57, 13.18, 27.42], [1.04, 12.79, 25.22], [4.08, 13.53, 36.29], [5.11, 12.27, 34.04], [3.07, 14.73, 31.84], [4.12, 13.48, 29.63], [5.18, 12.23, 27.39], [3.54, 11.72, 25.11], [5.83, 2.39, 36.29], [6.86, 1.14, 34.04], [4.82, 3.6, 31.84], [5.84, 2.34, 29.64], [6.88, 1.1, 27.44], [5.31, 0.74, 25.16], [1.02, 1.46, 36.29], [2.05, 0.21, 34.04], [0.01, 2.67, 31.84], [1.05, 1.4, 29.64], [2.12, 0.16, 27.39], [0.49, 15.71, 25.16], [3.65, 0.54, 36.29], [4.67, 15.06, 34.04], [2.63, 1.74, 31.84], [3.67, 0.49, 29.63], [4.72, 15.01, 27.41], [3.05, 14.8, 25.1], [5.4, 5.18, 36.29], [6.42, 3.92, 34.04], [4.38, 6.38, 31.84], [5.42, 5.13, 29.64], [6.45, 3.85, 27.43], [4.79, 3.51, 25.13], [0.58, 4.25, 36.29], [1.61, 2.99, 34.04], [7.01, 5.45, 31.84], [0.6, 4.19, 29.66], [1.62, 2.94, 27.45], [7.41, 2.65, 25.14], [3.21, 3.32, 36.29], [4.23, 2.07, 34.04], [2.2, 4.52, 31.84], [3.23, 3.26, 29.65], [4.24, 2.05, 27.38], [2.59, 1.72, 25.09], [0.15, 7.03, 36.29], [1.17, 5.78, 34.04], [6.57, 8.24, 31.84], [0.17, 7.0, 29.65], [1.15, 5.75, 27.45], [7.05, 5.45, 25.2], [2.77, 6.1, 36.29], [3.8, 4.85, 34.04], [1.76, 7.31, 31.84], [2.78, 6.06, 29.65], [3.82, 4.8, 27.46], [2.24, 4.51, 25.25]], "largest_force_eV_per_A": 0.014}, "run_times": ["structure search with the learned potential PET-MAD and D3 (166 atoms): 187 s on 16 vCPUs (Intel Xeon).", "r²SCAN+rVV10 potentials and edges of a bulk crystal in our DFT code (4 atoms): 13 s on 16 vCPUs (AMD EPYC).", "HSE06 band edges of a bulk crystal in our DFT code (4 atoms): 11 s on 16 vCPUs (AMD EPYC).", "r²SCAN+rVV10 relaxation of a slab in our DFT code, 3 runs (64 to 166 atoms): 29 to 575 s each on 16 vCPUs (AMD EPYC).", "r²SCAN+rVV10 single point of a slab in our DFT code, 3 runs (64 to 166 atoms): 39 to 577 s each on 16 vCPUs (AMD EPYC)."]}